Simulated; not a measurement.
{"formula": "La2Pt6P3", "space_group": "I4_1/amd", "property": "orbital make-up of the electronic states", "method": {"name": "r²SCAN, with Löwdin's projections of the states", "program": "our DFT code", "known_error": "In our tests on 61 crystals, our DFT code and VASP agreed within 0.05 eV on a centre and 1 point on a share nine times in ten, but another choice of orbitals often changes a share by 10 to 60% of itself, and typically moves a centre by 0.1 eV, or by 0.3 for an early metal's d and 0.7 for a metal's p."}, "notes": ["Our DFT code projects the states on free atoms' orbitals, made orthogonal by Löwdin's method, and our own script averages over energy, so counts and shares are approximate.", "A shell's centre is the mean energy of the middle 80% of its filled states, over all its element's atoms, and its marks are the means around their 10% and 90% points. Its count includes its share of the bonds, so a formally empty shell has one too.", "Energies are from the Fermi level, and states are counted down to −12 eV, or −17 for La 5d and P 3p. A shell may have gaps between its marks, so its centre is a mean and needn't be a level. Weight in a distant band can pull a mark far out, and the centre too.", "Densities of states are of both spins, and are converged to about 5%, except beside narrow peaks and in dips. Those at the Fermi level are averaged over about 0.1 eV, so beside a steep edge they take in its tail.", "The rest of the states lies in shells that aren't named, such as most elements' outer s, or in no orbital, as between the atoms. Most metals' empty p shells aren't projected on, so their neighbours' counts and shares take in part of that weight.", "The d shell of La is wide enough to take in part of the neighbours' states, so its weight in the filled states and at the Fermi level can be too high.", "The f shell of La is empty in the free atom, so its count is mixed in from other states, and its weight in the filled states and at the Fermi level depends much on the projection.", "These states are calculated without spin–orbit coupling, which would split Pt 5d."], "structure": {"origin_choice": 2, "cell": {"a": 4.168, "c": 46.158}, "sites": [["La", "8e", 0, 0.25, 0.1746], ["Pt", "8e", 0, 0.25, 0.1001], ["Pt", "8e", 0, 0.25, 0.2739], ["Pt", "8e", 0, 0.25, 0.7718], ["P", "4a", 0, 0.75, 0.125], ["P", "8e", 0, 0.25, 0.048]], "relaxed_in": "r²SCAN", "starting_structure": "a guess, made by putting other elements into another crystal's structure, and relaxing or resizing it with learned potentials"}, "values": {"filled_shells": {"La 5d": {"electrons_per_atom": 2.1, "centre_eV": -3.6, "lower_mark_eV": null, "upper_mark_eV": -0.8}, "La 4f": {"electrons_per_atom": 0.2, "centre_eV": -2.5, "lower_mark_eV": -5.6, "upper_mark_eV": -0.5}, "Pt 5d": {"electrons_per_atom": 8.9, "centre_eV": -3.72, "lower_mark_eV": -6.1, "upper_mark_eV": -1.6}, "P 3p": {"electrons_per_atom": 3.5, "centre_eV": -5.07, "lower_mark_eV": -7.4, "upper_mark_eV": -1.1}}, "states_at_the_fermi_level_per_eV_per_atom": 0.47, "mean_states_per_eV_per_atom_in_ranges_from_the_fermi_level": {"−1.5 to 0 eV": 0.47, "−0.3 to 0 eV": 0.47, "0 to 0.3 eV": 0.41, "0 to 1.5 eV": 0.39}, "shares_at_the_fermi_level_percent": {"Pt 5d": 51, "P 3p": 17, "La 5d": 15, "La 4f": 2, "the rest": 15}, "states_at_the_fermi_level_per_eV_per_atom_of_its_element": {"La 5d": 0.39, "La 4f": 0.05, "Pt 5d": 0.45, "P 3p": 0.3}}, "ground_state": {"method": "r²SCAN", "program": "our DFT code", "energy_above_hull_meV_per_atom": 17, "magnetic_order": "none"}, "notes_on_the_results": {"notes": ["Part of La 5d lies far down, among the s bands, which pull its lower mark down to −8.9 eV, so that isn't given as a value.", "Within 1.5 eV of the Fermi level the density of states, per eV and atom and averaged over about 0.1 eV, is highest (0.60) at −1.20 eV. Within 1.5 eV of the Fermi level it is lowest (0.30) at +0.85 eV."]}, "run_times": {"this_property": ["Our DFT code, r²SCAN single point with density of states (22 atoms, 9×9×9 k-mesh, 16×16×16 k-mesh for the density of states): 4.8 min on 16 vCPUs (Intel Xeon)."]}}